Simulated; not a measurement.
{"series": "Adsorption of AlMe3 on bare HfO₂", "what_changes": "its form and face", "about": "These values are gathered from the members' own records, and the series may have further members that aren't given here. A pair of members is compared in the methods that have both. The methods disagree on it if two put it in opposite orders, each by more than any stated margin, and it's otherwise too close to tell if one is within that margin. Signs are counted likewise. A percentage is null where the mean size is within the margin. Agreement between methods doesn't show that they're right.", "quantities": [{"quantity": "adsorption energy, in eV", "methods_and_checks": ["Plane-wave PAW DFT, with one adsorbate in a periodic slab's cell. A learned potential proposed the poses, r²SCAN+rVV10 relaxed the best, and the other functionals took its lowest structure, which they relaxed again on metals and left as it was elsewhere, so another form may be lower in them. Each value is for the lowest structure found in which the adsorbate stays whole, counted from the clean slab and the free adsorbate, and is negative for binding. A member that reacted in every start, or in effect in its lowest structure, is missing. Reactions weren't searched for and no barrier was calculated, so a member with no remark on a lower product may be only metastable too. Members can also differ in their cell, as each one's coverage shows, and unlike surfaces in their slab's thickness and in how fully they're ended."], "members": [{"member": "bare monoclinic HfO₂(-111)", "note": "0.8 per nm²; Al bonded to the surface's O at 1.79 Å; counted from the monomer, though its vapour can be largely dimers; its class is unchecked against measurements", "r²SCAN+rVV10": -2.38, "rev-vdW-DF2": -1.98, "RPBE-D3": -1.87, "HSE06-D3": -2.49, "ωB97M-V": -2.42}, {"member": "bare monoclinic HfO₂(001)", "note": "0.9 per nm²; C bonded to the surface's Hf at 2.43 Å; counted from a metastable form of the clean slab; counted from the monomer, though its vapour can be largely dimers; the search also met a lower product of a reaction, at -3.77 eV in r²SCAN+rVV10; its class is unchecked against measurements", "r²SCAN+rVV10": -2.42, "rev-vdW-DF2": -1.98, "RPBE-D3": -1.86, "HSE06-D3": -2.51, "ωB97M-V": -2.43}, {"member": "bare amorphous HfO₂", "note": "0.8 per nm²; C bonded to the surface's Hf at 2.43 Å, reaching below the outermost atoms; counted from the monomer, though its vapour can be largely dimers; its class is unchecked against measurements", "r²SCAN+rVV10": -2.53, "rev-vdW-DF2": -2.03, "RPBE-D3": -1.89, "HSE06-D3": -2.58, "ωB97M-V": -2.6}], "agreement": {"margin": 0.05, "all methods": {"on_each_member's_sign": {"agree": 3, "disagree": 0}, "on_each_pair's_order": {"agree": 0, "disagree": 0, "too_close_to_tell": 3}}, "rev-vdW-DF2 against r²SCAN+rVV10": {"on_each_member's_sign": {"agree": 3, "disagree": 0}, "on_each_pair's_order": {"agree": 0, "disagree": 0, "too_close_to_tell": 3}, "mean_difference": 0.447, "mean_absolute_difference_as_percent_of_the_mean_size": 18.3, "mean_absolute_difference_in_changes_between_members_as_percent_of_their_mean_size": 66.7}, "RPBE-D3 against r²SCAN+rVV10": {"on_each_member's_sign": {"agree": 3, "disagree": 0}, "on_each_pair's_order": {"agree": 0, "disagree": 0, "too_close_to_tell": 3}, "mean_difference": 0.57, "mean_absolute_difference_as_percent_of_the_mean_size": 23.3, "mean_absolute_difference_in_changes_between_members_as_percent_of_their_mean_size": 86.7}, "HSE06-D3 against r²SCAN+rVV10": {"on_each_member's_sign": {"agree": 3, "disagree": 0}, "on_each_pair's_order": {"agree": 2, "disagree": 0, "too_close_to_tell": 1}, "mean_difference": -0.0833, "mean_absolute_difference_as_percent_of_the_mean_size": 3.4, "mean_absolute_difference_in_changes_between_members_as_percent_of_their_mean_size": 40.0}, "ωB97M-V against r²SCAN+rVV10": {"on_each_member's_sign": {"agree": 3, "disagree": 0}, "on_each_pair's_order": {"agree": 2, "disagree": 0, "too_close_to_tell": 1}, "mean_difference": -0.04, "mean_absolute_difference_as_percent_of_the_mean_size": 1.6, "mean_absolute_difference_in_changes_between_members_as_percent_of_their_mean_size": 40.0}}}]}